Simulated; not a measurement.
{"series": "added HX (6.1 per nm², or 1 for each (1×1) cell of the unreconstructed face), on GaN(10-10), with one OH on each top Ga and one H on each top N", "what_changes": "the halogen X", "about": "These values are gathered from the members' own records, and the series may have further members that aren't given here. A pair of members is compared in the methods that have both. The methods disagree on it if two put it in opposite orders, each by more than any stated margin, and it's otherwise too close to tell if one is within that margin. Signs are counted likewise. A percentage is null where the mean size is within the margin. Agreement between methods doesn't show that they're right.", "quantities": [{"quantity": "the mean energy of HX(g) → HX(surface, split or whole), in eV", "methods_and_checks": ["r²SCAN+rVV10, on the lowest structures that a search on learned potentials and DFT's relaxations found. A mean or a change counts from the starting surface. RPBE, rev-vdW-DF2 and HSE06 are single points on the r²SCAN+rVV10 structures and lattice, and of those only rev-vdW-DF2 has dispersion. The cell keeps the untreated lattice, so a modified layer can be strained. Energies have no zero-point, thermal or spin–orbit terms, and none is a barrier. These values haven't been checked against measurements."], "members": [{"member": "F", "note": "Back bonds broken in the cell: 8 (6 of them to the starting surface's bridging OH, NHₓ or F). Added atoms that lie beneath a neighbour, other than H on N, O or a halogen: 0. Atoms other than H, N, O, S and halogens that lie over 1.2 Å from the starting places that they best match: 1 Ga (up to 2.4 Å; 1 lifted by over 1.5 Å, and at most 1.6). Still whole: 0 of the 6 HF. New bonds among the surface's own atoms: 1 Ga–N. New bonds to the starting surface's terminal groups aren't counted, though those can take part. Formed, and still on the surface: 1 H₂O, 1 NH₃ (1 bonded to an atom of the surface) and 1 NH₄⁺.", "r²SCAN+rVV10": -1.31, "RPBE": -0.75, "rev-vdW-DF2": -1.13, "HSE06": -1.01}, {"member": "Cl", "note": "Back bonds broken in the cell: 6 (6 of them to the starting surface's bridging OH, NHₓ or F). Added atoms that lie beneath a neighbour, other than H on N, O or a halogen: 0. Still whole: 0 of the 6 HCl. Formed, and still on the surface: 2 H₂O and 2 NH₄⁺.", "r²SCAN+rVV10": -1.24, "RPBE": -0.73, "rev-vdW-DF2": -1.13, "HSE06": -0.99}], "agreement": {"margin": 0.03, "all methods": {"on_each_member's_sign": {"agree": 2, "disagree": 0}, "on_each_pair's_order": {"agree": 0, "disagree": 0, "too_close_to_tell": 1}}, "RPBE against r²SCAN+rVV10": {"on_each_member's_sign": {"agree": 2, "disagree": 0}, "on_each_pair's_order": {"agree": 0, "disagree": 0, "too_close_to_tell": 1}, "mean_difference": 0.535, "mean_absolute_difference_as_percent_of_the_mean_size": 42.0, "mean_absolute_difference_in_changes_between_members_as_percent_of_their_mean_size": 71.4}, "rev-vdW-DF2 against r²SCAN+rVV10": {"on_each_member's_sign": {"agree": 2, "disagree": 0}, "on_each_pair's_order": {"agree": 0, "disagree": 0, "too_close_to_tell": 1}, "mean_difference": 0.145, "mean_absolute_difference_as_percent_of_the_mean_size": 11.4, "mean_absolute_difference_in_changes_between_members_as_percent_of_their_mean_size": 100.0}, "HSE06 against r²SCAN+rVV10": {"on_each_member's_sign": {"agree": 2, "disagree": 0}, "on_each_pair's_order": {"agree": 0, "disagree": 0, "too_close_to_tell": 1}, "mean_difference": 0.275, "mean_absolute_difference_as_percent_of_the_mean_size": 21.6, "mean_absolute_difference_in_changes_between_members_as_percent_of_their_mean_size": 71.4}}}, {"quantity": "the rise of the vacuum level over the slab's inside, in eV", "methods_and_checks": ["r²SCAN+rVV10, on the lowest structures that a search on learned potentials and DFT's relaxations found. A mean or a change counts from the starting surface. RPBE, rev-vdW-DF2 and HSE06 are single points on the r²SCAN+rVV10 structures and lattice, and of those only rev-vdW-DF2 has dispersion. The cell keeps the untreated lattice, so a modified layer can be strained. Energies have no zero-point, thermal or spin–orbit terms, and none is a barrier. These values haven't been checked against measurements. A rebuilt layer's shift of levels depends on the structure that its search ended in, which all the methods share. In 76 such layers a second search moved it by a mean 22% (0.24 eV) in r²SCAN+rVV10, and by up to 2 eV, with a change of sign. It moved 78 plain overlayers' shifts by a mean 4%, and seven of those by 0.05 to 0.5 eV."], "members": [{"member": "F", "r²SCAN+rVV10": -0.68, "RPBE": -0.67, "rev-vdW-DF2": -0.66, "HSE06": -0.69}, {"member": "Cl", "r²SCAN+rVV10": 1.54, "RPBE": 1.52, "rev-vdW-DF2": 1.47, "HSE06": 1.57}], "agreement": {"margin": 0.03, "all methods": {"on_each_member's_sign": {"agree": 2, "disagree": 0}, "on_each_pair's_order": {"agree": 1, "disagree": 0}}, "RPBE against r²SCAN+rVV10": {"on_each_member's_sign": {"agree": 2, "disagree": 0}, "on_each_pair's_order": {"agree": 1, "disagree": 0}, "mean_difference": -0.005, "mean_absolute_difference_as_percent_of_the_mean_size": 1.4, "mean_absolute_difference_in_changes_between_members_as_percent_of_their_mean_size": 1.4}, "rev-vdW-DF2 against r²SCAN+rVV10": {"on_each_member's_sign": {"agree": 2, "disagree": 0}, "on_each_pair's_order": {"agree": 1, "disagree": 0}, "mean_difference": -0.025, "mean_absolute_difference_as_percent_of_the_mean_size": 4.1, "mean_absolute_difference_in_changes_between_members_as_percent_of_their_mean_size": 4.1}, "HSE06 against r²SCAN+rVV10": {"on_each_member's_sign": {"agree": 2, "disagree": 0}, "on_each_pair's_order": {"agree": 1, "disagree": 0}, "mean_difference": 0.01, "mean_absolute_difference_as_percent_of_the_mean_size": 1.8, "mean_absolute_difference_in_changes_between_members_as_percent_of_their_mean_size": 1.8}}}, {"quantity": "the energy to take off GaX₃(g), in eV", "methods_and_checks": ["r²SCAN+rVV10. Each value is one local removal from the lowest structure that a search found, with ligands from within 5 Å. What stays behind was only relaxed, so a value is an upper bound, and can jump by several eV between members with the atom that was within reach and how well its hole heals. All the methods share those structures, so their agreement doesn't make such a jump a trend in etching. None has been checked against a measurement. RPBE, rev-vdW-DF2 and HSE06 are single points on the r²SCAN+rVV10 structures and lattice, and of those only rev-vdW-DF2 has dispersion. The cell keeps the untreated lattice, so a modified layer can be strained. Energies have no zero-point, thermal or spin–orbit terms, and none is a barrier."], "members": [{"member": "F", "note": "Bonds cut: 2 Ga–O. It had 3 of its 3 ligands already.", "r²SCAN+rVV10": 4.51, "RPBE": 2.65, "rev-vdW-DF2": 3.87, "HSE06": 3.71}, {"member": "Cl", "note": "Bonds cut: 3 Ga–N, 1 Ga–O and 1 Ga–Cl. It had none of its 3 ligands, and took 3 from other atoms.", "r²SCAN+rVV10": 4.79, "RPBE": 2.39, "rev-vdW-DF2": 4.17, "HSE06": 3.81}], "agreement": {"margin": 0.03, "all methods": {"on_each_member's_sign": {"agree": 2, "disagree": 0}, "on_each_pair's_order": {"agree": 0, "disagree": 1}}, "RPBE against r²SCAN+rVV10": {"on_each_member's_sign": {"agree": 2, "disagree": 0}, "on_each_pair's_order": {"agree": 0, "disagree": 1}, "mean_difference": -2.13, "mean_absolute_difference_as_percent_of_the_mean_size": 45.8, "mean_absolute_difference_in_changes_between_members_as_percent_of_their_mean_size": 192.9}, "rev-vdW-DF2 against r²SCAN+rVV10": {"on_each_member's_sign": {"agree": 2, "disagree": 0}, "on_each_pair's_order": {"agree": 1, "disagree": 0}, "mean_difference": -0.63, "mean_absolute_difference_as_percent_of_the_mean_size": 13.5, "mean_absolute_difference_in_changes_between_members_as_percent_of_their_mean_size": 7.1}, "HSE06 against r²SCAN+rVV10": {"on_each_member's_sign": {"agree": 2, "disagree": 0}, "on_each_pair's_order": {"agree": 1, "disagree": 0}, "mean_difference": -0.89, "mean_absolute_difference_as_percent_of_the_mean_size": 19.1, "mean_absolute_difference_in_changes_between_members_as_percent_of_their_mean_size": 64.3}}}, {"quantity": "the energy to take off NH₃(g), in eV", "methods_and_checks": ["r²SCAN+rVV10. Each value is one local removal from the lowest structure that a search found, with ligands from within 5 Å. What stays behind was only relaxed, so a value is an upper bound, and can jump by several eV between members with the atom that was within reach and how well its hole heals. All the methods share those structures, so their agreement doesn't make such a jump a trend in etching. None has been checked against a measurement. RPBE, rev-vdW-DF2 and HSE06 are single points on the r²SCAN+rVV10 structures and lattice, and of those only rev-vdW-DF2 has dispersion. The cell keeps the untreated lattice, so a modified layer can be strained. Energies have no zero-point, thermal or spin–orbit terms, and none is a barrier."], "members": [{"member": "F", "note": "Bonds cut: 1 N–H. It had 3 of its 3 ligands already.", "r²SCAN+rVV10": 1.32, "RPBE": 0.79, "rev-vdW-DF2": 1.28, "HSE06": 1.05}, {"member": "Cl", "note": "Bonds cut: 1 N–H. It had 3 of its 3 ligands already.", "r²SCAN+rVV10": 1.41, "RPBE": 0.72, "rev-vdW-DF2": 1.24, "HSE06": 1.17}], "agreement": {"margin": 0.03, "all methods": {"on_each_member's_sign": {"agree": 2, "disagree": 0}, "on_each_pair's_order": {"agree": 0, "disagree": 1}}, "RPBE against r²SCAN+rVV10": {"on_each_member's_sign": {"agree": 2, "disagree": 0}, "on_each_pair's_order": {"agree": 0, "disagree": 1}, "mean_difference": -0.61, "mean_absolute_difference_as_percent_of_the_mean_size": 44.7, "mean_absolute_difference_in_changes_between_members_as_percent_of_their_mean_size": 177.8}, "rev-vdW-DF2 against r²SCAN+rVV10": {"on_each_member's_sign": {"agree": 2, "disagree": 0}, "on_each_pair's_order": {"agree": 0, "disagree": 1}, "mean_difference": -0.105, "mean_absolute_difference_as_percent_of_the_mean_size": 7.7, "mean_absolute_difference_in_changes_between_members_as_percent_of_their_mean_size": 144.4}, "HSE06 against r²SCAN+rVV10": {"on_each_member's_sign": {"agree": 2, "disagree": 0}, "on_each_pair's_order": {"agree": 1, "disagree": 0}, "mean_difference": -0.255, "mean_absolute_difference_as_percent_of_the_mean_size": 18.7, "mean_absolute_difference_in_changes_between_members_as_percent_of_their_mean_size": 33.3}}}]}